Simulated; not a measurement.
{"formula": "Bi7Nb3O18", "space_group": "P1", "property": "elastic stiffness", "method": {"name": "r²SCAN, from the stresses under small strains with the atoms relaxed, at 0 K", "program": "dft", "known_error": "In our tests of r²SCAN on semiconductors and insulators without moments, the bulk modulus was typically 6% from the measured one (167 crystals), and the shear modulus 4%, mostly too high (57)."}, "notes": ["The values leave out spin–orbit coupling."], "caution": "Some of these results are doubtful; see the notes after them.", "structure": {"cell": {"a": 6.668, "b": 7.623, "c": 16.656, "alpha": 103.24, "beta": 94.14, "gamma": 89.88}, "sites": [["Bi", "1a", 0, 0, 0], ["Bi", "1a", 0.0015, 0.4763, 0.9748], ["Bi", "1a", 0.1232, 0.5371, 0.6171], ["Bi", "1a", 0.1406, 0.034, 0.585], ["Bi", "1a", 0.2925, 0.9032, 0.7952], ["Bi", "1a", 0.3558, 0.3866, 0.7932], ["Bi", "1a", 0.4653, 0.7543, 0.0148], ["Bi", "1a", 0.4717, 0.2506, 0.0156], ["Bi", "1a", 0.6207, 0.8027, 0.6151], ["Bi", "1a", 0.6341, 0.2884, 0.5858], ["Bi", "1a", 0.6558, 0.0942, 0.1995], ["Bi", "1a", 0.7116, 0.5876, 0.1878], ["Bi", "1a", 0.9094, 0.7052, 0.4107], ["Bi", "1a", 0.9807, 0.2176, 0.4032], ["Nb", "1a", 0.1827, 0.8373, 0.1869], ["Nb", "1a", 0.1871, 0.3336, 0.1899], ["Nb", "1a", 0.4289, 0.4612, 0.4153], ["Nb", "1a", 0.4283, 0.9552, 0.409], ["Nb", "1a", 0.828, 0.6408, 0.7931], ["Nb", "1a", 0.832, 0.1337, 0.7889], ["O", "1a", 0.1171, 0.5028, 0.4337], ["O", "1a", 0.1224, 0.9274, 0.4429], ["O", "1a", 0.1278, 0.5774, 0.7581], ["O", "1a", 0.1327, 0.1736, 0.7752], ["O", "1a", 0.1322, 0.5953, 0.1989], ["O", "1a", 0.1592, 0.312, 0.0578], ["O", "1a", 0.1628, 0.7367, 0.0595], ["O", "1a", 0.2405, 0.0745, 0.1568], ["O", "1a", 0.2865, 0.8257, 0.6622], ["O", "1a", 0.3016, 0.9282, 0.2965], ["O", "1a", 0.3054, 0.9779, 0.9635], ["O", "1a", 0.3088, 0.3613, 0.2959], ["O", "1a", 0.3125, 0.4678, 0.9316], ["O", "1a", 0.3326, 0.3179, 0.644], ["O", "1a", 0.3511, 0.217, 0.4355], ["O", "1a", 0.4593, 0.9723, 0.5348], ["O", "1a", 0.4656, 0.6941, 0.39], ["O", "1a", 0.4696, 0.562, 0.5333], ["O", "1a", 0.4891, 0.3628, 0.1545], ["O", "1a", 0.4911, 0.7858, 0.1557], ["O", "1a", 0.5519, 0.0939, 0.8005], ["O", "1a", 0.5569, 0.6995, 0.7945], ["O", "1a", 0.6403, 0.0342, 0.0708], ["O", "1a", 0.6926, 1.0045, 0.3986], ["O", "1a", 0.6964, 0.3936, 0.3994], ["O", "1a", 0.7347, 0.5231, 0.0625], ["O", "1a", 0.7759, 0.1363, 0.6702], ["O", "1a", 0.7879, 0.5348, 0.6638], ["O", "1a", 0.8018, 0.4079, 0.8187], ["O", "1a", 0.8816, 0.7772, 0.5374], ["O", "1a", 0.8963, 0.8797, 0.7609], ["O", "1a", 0.9068, 0.1592, 0.9102], ["O", "1a", 0.9094, 0.8968, 0.1963], ["O", "1a", 0.9101, 0.2941, 0.2004], ["O", "1a", 0.9254, 0.7499, 0.9043], ["O", "1a", 0.9693, 0.2602, 0.5312]], "relaxed_in": "r²SCAN", "starting_structure": "a guess, made by putting other elements into another crystal's structure, and relaxing or resizing it with learned potentials"}, "values": {"bulk_modulus_GPa": null, "shear_modulus_GPa": null, "young_modulus_GPa": null, "poisson_ratio": null, "elastically_stable": null, "elastic_constants_GPa": null, "density_g_per_cm3": 8.2}, "ground_state": {"method": "r²SCAN", "program": "dft", "energy_above_hull_meV_per_atom": 1, "magnetic_order": "none"}, "notes_on_the_results": {"notes": ["A strain of about 1% moves atoms by up to 0.27 Å, too far for the stresses to be taken as linear in it, so there are no reliable elastic constants. The crystal is very soft along that motion, or unstable. Atoms of the site O21, counting that element's sites in the structure's order, move furthest, one of them roughly along [011], under the strain ε₆ = −1.5% (x along a and y in the plane of a and b).", "A linear fit to the stresses all the same gives, in GPa, C₁₁ = 155, C₁₂ = 64.7, C₁₃ = 42.7, C₂₂ = 209, C₂₃ = 41.9, C₃₃ = 119, C₄₄ = 38.9, C₅₅ = 29.9, C₆₆ = 47.7, C₁₄ = 0.0, C₁₅ = 15.3, C₁₆ = −0.8, C₂₄ = −2.8, C₂₅ = 15.3, C₂₆ = −9.6, C₃₄ = 4.5, C₃₅ = 26.5, C₃₆ = −3.1, C₄₅ = 2.7, C₄₆ = 9.2, C₅₆ = −1.6 (atoms relaxed under strains of about 1%, x along a and y in the plane of a and b). Hill's mean of those gives a bulk modulus of 76.3 GPa and a shear modulus of 41.7 GPa. These numbers may be far off, and don't count as results.", "The remaining notes are on the crystal's structure and ground state.", "Without spin–orbit coupling, a wide gap in r²SCAN of an oxide of Bi is typically within about 10% of the measured edge of absorption."]}, "run_times": {"this_property": ["r²SCAN relaxation in a fixed cell for the elastic constants, 12 runs (56 atoms, 32 k-points): from 4.2 min (10 steps) to 7.3 min (16 steps) on 16 vCPUs, summing to 64 min."]}}